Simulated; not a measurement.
{"formula": "NaEu3Ti4O12", "space_group": "Pm", "property": "Bader charges", "method": {"name": "r²SCAN, with Bader's analysis of the density", "program": "our DFT code", "known_error": "In our tests on over 100 crystals, our DFT code's and VASP's mean charges of an element differed by 0.01 e in the median, and by about 0.3 e at most, in perchlorates, where our DFT code's match a calculation with all the electrons."}, "notes": ["A Bader charge is not an oxidation state: in a salt it's usually smaller, and in an alloy it also counts how the atoms share the space.", "Our own script averages the atoms' charges, and gives any maximum of the density on a bond between two like atoms of a non-metal or metalloid to those atoms.", "Electrons between the atoms, as in an electride, count as an atom's unless the density has a maximum there.", "The remaining notes are on the crystal's structure and ground state.", "r²SCAN can make the volume of a compound of divalent Eu 5% too small.", "r²SCAN can choose the wrong magnetic order in a metal."], "caution": "The crystal's structure or ground state is in some doubt; see the notes after the results.", "structure": {"cell": {"a": 5.457, "b": 7.735, "c": 5.477, "beta": 90.12}, "sites": [["Na", "1a", -0.0064, 0, 0.0127], ["Eu", "1a", 0.4921, 0, 0.5004], ["Eu", "1b", 0.5006, 0.5, 0.548], ["Eu", "1b", 0.9912, 0.5, 0.0521], ["Ti", "2c", 0.4897, 0.2442, 0.0261], ["Ti", "2c", 0.9943, 0.2466, 0.5313], ["O", "1a", 0.5585, 0, 0.0151], ["O", "1a", 0.9437, 0, 0.5383], ["O", "1b", 0.0577, 0.5, 0.5006], ["O", "1b", 0.44, 0.5, 0.0166], ["O", "2c", 0.2235, 0.218, 0.2377], ["O", "2c", 0.288, 0.2304, 0.729], ["O", "2c", 0.7197, 0.2787, 0.298], ["O", "2c", 0.7782, 0.2901, 0.7923]], "relaxed_in": "r²SCAN", "starting_structure": "a guess, made by putting other elements into another crystal's structure, and relaxing or resizing it with learned potentials"}, "values": {"mean_charges_e": {"Na": 0.89, "Eu": 1.82, "Ti": 2.32, "O": -1.3}, "mean_basin_volumes_Å3": {"Na": 8.3, "Eu": 15.6, "Ti": 6.8, "O": 12.4}}, "ground_state": {"method": "r²SCAN", "program": "our DFT code", "energy_above_hull_meV_per_atom": 0, "magnetic_order": "ferromagnetic", "kind_of_order_is_decided_in_this_method": false}, "notes_on_the_results": {"notes": ["The remaining notes are on the crystal's structure and ground state.", "The magnetic order is undecided, since the lowest states are too close to rank with confidence.", "r²SCAN puts europium's filled 4f states too high, which often closes a gap, and then makes its magnetic order unreliable. In that functional the crystal's electrons nearly fill whole bands, so the real one may well be a semiconductor."]}, "run_times": {"this_property": ["Our DFT code, r²SCAN single point with Bader charges (20 atoms, 420 k-points, spin-polarised): 16 min on 32 vCPUs (Intel Xeon)."]}}